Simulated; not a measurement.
{"material": "F-43m AlP(110) on R-3c LaAlO₃(10-14)", "family": "junctions of semiconductors and insulators", "design": {"substrate": "LaAlO3", "film": "AlP", "fit": 1}, "method": "One abrupt interface between two stoichiometric slabs in vacuum, at 0 K, with the film strained to the substrate. Indices are on the axes of each space group's standard setting. Each crystal was relaxed beforehand in r²SCAN+rVV10 in VASP. The learned potential PET-MAD ranked its faces and endings, and with D3 chose the arrangement, and but for magnetic metals and some other magnets set the film's thinning and inner displacements and each slab's far face, which DFT holds as they are. r²SCAN+rVV10 in our DFT code (PAW, 480 eV, dipole correction) relaxed up to 6 Å on each side of the interface, and the same atoms of each slab alone, for up to three pairs of endings. The values are those of the pair with the highest work of separation less the cost of its two cuts, which is the potential's less what the bare slabs gain in DFT. Band edges are those of the unstrained bulk crystals in HSE06, plus any spin–orbit shift from r²SCAN in VASP, lined up by the atoms' potentials in each slab's middle, and followed to the interface along any field there.", "check_against_measurements": {"summary": "The valence offsets were compared with published measurements on 103 pairs, whatever face was measured, and the conduction offsets on 40, many of them derived from measured gaps. They were 0.91 and 0.93 eV off (root mean square). Half of the valence offsets were within 0.38 eV, but 19 missed by over 1 eV, and the worst by 3.9 eV. Sorted afterwards, those with a face that is said to be made neutral by a partly filled plane, or with a warning of a field, did no better than predicting no change, and those with a gap of over 6 eV were about 1.2 eV off. The work and the dipole are unchecked. About a fifth of the library was added after this comparison: most of its magnets, ordered alloys and semimetals, every crystal of over 24 atoms, and those with Pr, Nd or a noble gas.", "properties": {"valence offset": {"bar": "missed, with a mean error in a change of 0.92 eV, against a bar of 0.35 and 1.76 for predicting no change", "least_change_taken_as_resolved": "0.95 eV"}, "conduction offset": {"bar": "missed, with a mean error in a change of 0.70 eV, against a bar of 0.35 and 1.42 for predicting no change", "least_change_taken_as_resolved": "0.95 eV"}}}, "known_limit": "Our DFT code often warns that a k-mesh, which is shifted off Γ, lacks the crystal's symmetry. For 107 bulk crystals with that warning, the HSE06 gaps were within 0.1 eV of VASP's. Its effect on the slabs is untested.", "warnings": ["Nothing tests how far the two crystals would react in time, or whether this interface could be grown. Other faces, endings or oxygen contents can give very different values."], "caution": "Some of these results are doubtful; see the notes after them.", "substrate": {"formula": "LaAlO3", "space_group": "R-3c", "lattice_lengths_A": [5.35, 5.35, 13.066], "face": "(10-14)", "cells_in_the_ending": 1, "outer_planes_before_relaxing": "O₂, La₂Al₂O₂ at 1.4 Å, O₄ at 2.7 Å (the cut goes through a plane of O₄, and leaves it partly filled, with O₂)", "on_the_relaxed_bare_face": "each element's outermost atom lies at a depth of 0.0 Å for O, 0.9 Å for La and 1.1 Å for Al", "hse06_gap_eV": 5.24, "r2scan_rvv10_gap_without_spin_orbit_coupling_eV": 4.34, "spin_orbit_coupling_included": true, "bare_ionisation_energy_eV": 7.46, "bare_electron_affinity_eV": 2.22}, "film": {"formula": "AlP", "space_group": "F-43m", "lattice_lengths_A": [5.464, 5.464, 5.464], "face": "(110)", "cells_in_the_ending": 1, "outer_planes_before_relaxing": "AlP, AlP at 1.9 Å", "on_the_relaxed_bare_face": "each element's outermost atom lies at a depth of 0.0 Å for P and 0.6 Å for Al", "note": "The lattice lengths are the unstrained crystal's, and the bare levels the strained film's.", "hse06_gap_eV": 2.27, "r2scan_rvv10_gap_without_spin_orbit_coupling_eV": 1.86, "spin_orbit_coupling_included": false, "bare_ionisation_energy_eV": 6.17, "bare_electron_affinity_eV": 3.9}, "fit": "2 cells of AlP(110) on 1 of LaAlO₃(10-14), with [001] along [1-210], in 40.4 Å² and 110 atoms; the film is strained by −2.1% and −2.2% in the plane and +1.4% along its normal", "values": {"valence_offset_eV": 3.29, "conduction_offset_eV": 0.31, "work_of_separation_J_per_m2": 2.1, "shortest_distance_across_A": 1.82, "interface_dipole_eV": 2.0, "alignment": "staggered (type II), with the lower conduction edge in LaAlO₃ and the higher valence edge in AlP"}, "standard_errors": {"work_of_separation_J_per_m2": 0.06, "valence_offset_eV": 0.03, "conduction_offset_eV": 0.03, "interface_dipole_eV": 0.13, "shortest_distance_across_A": 0.01}, "definitions": {"valence_offset_eV": "The film's valence edge less the substrate's.", "conduction_offset_eV": "The film's conduction edge less the substrate's.", "work_of_separation_J_per_m2": "The energy to part the interface into two relaxed slabs, with the film still strained.", "shortest_distance_across_A": "The shortest distance between an atom of the substrate and one of the film.", "interface_dipole_eV": "How far joining raises the film's levels against the substrate's, from where a common vacuum level puts them.", "standard_errors": "Rough allowances for tied endings, a field in a slab, charge in r²SCAN's bands or a semimetal's gap on the k-mesh. They aren't statistical, and leave out the method's own error."}, "search": ["the learned potential PET-MAD, with D3's dispersion, relaxed 32 placings of 3 pairs of endings, and has a work of separation of 2.16 J/m² for this one", "LaAlO₃ ends, before relaxing and in one cell of its face, in O₂, La₂Al₂O₂ at 1.4 Å, O₄ at 2.7 Å (the cut goes through a plane of O₄, and leaves it partly filled, with O₂)", "AlP ends, before relaxing and in one cell of its face, in AlP, AlP at 1.9 Å"], "other_endings": ["in the same DFT with LaAlO₃ ending in another arrangement of the same planes, which ranks 0.08 J/m² behind: valence offset +3.23 eV, conduction offset +0.25 eV, dipole +1.74 eV and work of separation 1.97 J/m², with a bare ionisation energy of 7.66 eV for LaAlO₃ and Al–O nearest across (its joined cell's furthest atom, of O, moved 2.67 Å; less sure, for a rearranged joined cell)", "in the same DFT with LaAlO₃ ending in O₂, La₂Al₂O₂ at 1.3 Å, O₄ at 2.6 Å (the cut goes through a plane of O₄, and leaves it partly filled, with O₂), which ranks 0.91 J/m² behind: valence offset +2.40 eV, conduction offset −0.58 eV, dipole +1.02 eV and work of separation 1.03 J/m², with a bare ionisation energy of 7.55 eV for LaAlO₃ and Al–O nearest across (its joined cell's furthest atom, of Al, moved 0.63 Å)", "another pair of endings ties with the first, in this ranking or in the potential's alone, so its values could have come first"], "bonding": "shortest distance across 1.82 Å (Al–O, the film's atom first); contacts within 1.17 times their covalent radii and 0.7 Å of both atoms' shortest: Al–O 4.9 per nm² at 1.82–1.83 Å, P–La 4.9 per nm² at 3.02–3.04 Å", "structure": {"cell_A": [[5.35, 0.0, 0.0], [0.0, 7.558, 0.0], [0.0, 0.0, 51.2]], "symbols": "O O La La Al Al O O O O O O La La Al Al O O O O O O La La Al Al O O O O O O La La Al Al O O O O O O La La Al Al O O O O O O La La Al Al O O O O O O La La Al Al O O O O Al P Al P Al P Al P Al P Al P Al P Al P Al P Al P Al P Al P Al P Al P Al P Al P Al P Al P Al P Al P", "substrate_atoms": 70, "positions_from_the_learned_potential_A": [[4.33, 3.74, 6.81], [4.32, 7.54, 6.86], [5.27, 5.64, 7.78], [5.29, 1.87, 7.81], [2.84, 3.74, 7.9], [2.82, 7.55, 7.92], [2.6, 5.64, 7.78], [2.48, 1.87, 7.72], [1.25, 7.49, 9.0], [3.93, 3.67, 9.33], [1.31, 3.79, 9.08], [3.87, 0.05, 9.4], [2.65, 1.88, 10.56], [2.65, 5.63, 10.52], [0.01, 7.54, 10.52], [5.34, 3.75, 10.52], [0.13, 1.86, 10.54], [5.26, 5.65, 10.5], [4.01, 3.67, 11.87], [1.43, 7.44, 11.76], [4.12, 0.06, 11.98], [1.33, 3.85, 11.86], [5.35, 5.65, 13.19], [5.35, 1.87, 13.19], [2.67, 3.76, 13.19], [2.67, 7.54, 13.19], [2.83, 5.65, 13.19], [2.52, 1.87, 13.19], [1.26, 7.43, 14.45], [4.09, 3.65, 14.45], [1.41, 3.87, 14.6], [3.94, 0.09, 14.6], [2.67, 1.88, 15.86], [2.67, 5.65, 15.86], [5.35, 7.54, 15.86], [5.35, 3.76, 15.86], [0.15, 1.88, 15.86], [5.2, 5.65, 15.86], [3.94, 3.66, 17.12], [1.41, 7.44, 17.12], [4.09, 0.1, 17.27], [1.26, 3.87, 17.27], [5.35, 5.66, 18.53], [5.35, 1.88, 18.53], [2.67, 3.77, 18.53], [2.67, 7.55, 18.53], [2.83, 5.66, 18.53], [2.52, 1.88, 18.53], [1.34, 7.47, 19.89], [4.1, 3.68, 19.78], [1.44, 3.86, 20.0], [4.0, 0.08, 19.88], [2.68, 1.88, 21.13], [2.68, 5.69, 21.17], [5.34, 7.55, 21.22], [5.34, 3.78, 21.22], [0.14, 1.89, 21.22], [5.24, 5.66, 21.2], [3.88, 3.69, 22.37], [1.17, 7.46, 22.74], [3.96, 0.08, 22.46], [1.08, 3.87, 22.84], [5.17, 5.68, 23.98], [5.25, 1.89, 23.94], [2.68, 3.76, 23.71], [2.69, 0.01, 23.72], [2.75, 5.67, 23.66], [2.48, 1.89, 23.66], [3.89, 3.72, 25.08], [3.88, 0.05, 25.11], [5.25, 1.89, 43.76], [4.13, 7.56, 44.39], [2.99, 7.56, 42.32], [1.62, 1.89, 42.21], [0.29, 1.89, 40.25], [4.27, 0.0, 40.3], [2.98, 7.56, 38.32], [1.62, 1.89, 38.32], [0.31, 1.89, 36.36], [4.29, 0.0, 36.36], [2.98, 7.56, 34.4], [1.62, 1.89, 34.4], [0.31, 1.89, 32.45], [4.29, 0.0, 32.45], [2.98, 7.56, 30.49], [1.62, 1.89, 30.51], [0.32, 1.89, 28.54], [4.3, 7.56, 28.56], [2.93, 0.03, 26.66], [1.51, 1.89, 26.55], [5.25, 5.67, 43.76], [4.13, 3.78, 44.39], [2.99, 3.78, 42.32], [1.62, 5.67, 42.21], [0.29, 5.67, 40.25], [4.27, 3.78, 40.3], [2.98, 3.78, 38.32], [1.62, 5.67, 38.32], [0.31, 5.67, 36.36], [4.29, 3.78, 36.36], [2.98, 3.78, 34.4], [1.62, 5.67, 34.4], [0.31, 5.67, 32.45], [4.29, 3.78, 32.45], [2.98, 3.79, 30.49], [1.61, 5.67, 30.49], [0.33, 5.67, 28.49], [4.3, 3.79, 28.55], [2.94, 3.76, 26.64], [1.56, 5.67, 26.51]], "relaxed_positions_A": [[4.33, 3.74, 6.81], [4.32, 7.54, 6.86], [5.27, 5.64, 7.78], [5.29, 1.87, 7.81], [2.84, 3.74, 7.9], [2.82, 7.55, 7.92], [2.6, 5.64, 7.78], [2.48, 1.87, 7.72], [1.25, 7.49, 9.0], [3.93, 3.67, 9.33], [1.31, 3.79, 9.08], [3.87, 0.05, 9.4], [2.65, 1.88, 10.56], [2.65, 5.63, 10.52], [0.01, 7.54, 10.52], [5.34, 3.75, 10.52], [0.13, 1.86, 10.54], [5.26, 5.65, 10.5], [4.01, 3.67, 11.87], [1.43, 7.44, 11.76], [4.12, 0.06, 11.98], [1.33, 3.85, 11.86], [5.35, 5.65, 13.19], [5.35, 1.87, 13.19], [2.67, 3.76, 13.19], [2.67, 7.54, 13.19], [2.83, 5.65, 13.19], [2.52, 1.87, 13.19], [1.26, 7.43, 14.45], [4.09, 3.65, 14.45], [1.41, 3.87, 14.6], [3.94, 0.09, 14.6], [2.67, 1.88, 15.86], [2.67, 5.65, 15.86], [5.35, 7.54, 15.86], [5.35, 3.76, 15.86], [0.15, 1.88, 15.86], [5.2, 5.65, 15.86], [3.94, 3.66, 17.12], [1.41, 7.44, 17.12], [4.09, 0.1, 17.27], [1.26, 3.87, 17.27], [5.35, 5.66, 18.53], [5.35, 1.88, 18.53], [2.67, 3.77, 18.53], [2.67, 7.55, 18.53], [2.83, 5.66, 18.53], [2.52, 1.88, 18.53], [1.33, 7.46, 19.89], [4.12, 3.67, 19.76], [1.44, 3.87, 20.0], [4.0, 0.1, 19.87], [2.66, 1.88, 21.15], [2.67, 5.69, 21.19], [5.33, 7.55, 21.23], [5.33, 3.78, 21.23], [0.15, 1.89, 21.21], [5.23, 5.66, 21.18], [3.87, 3.69, 22.36], [1.17, 7.46, 22.75], [3.95, 0.09, 22.44], [1.09, 3.87, 22.83], [5.2, 5.68, 24.03], [5.25, 1.89, 23.97], [2.69, 3.77, 23.72], [2.71, 0.01, 23.73], [2.75, 5.67, 23.66], [2.5, 1.89, 23.66], [3.92, 3.73, 25.08], [3.91, 0.05, 25.11], [5.26, 1.89, 43.8], [4.14, 7.56, 44.43], [3.0, 7.56, 42.36], [1.63, 1.89, 42.25], [0.3, 1.89, 40.3], [4.27, 0.0, 40.34], [2.99, 7.56, 38.37], [1.63, 1.89, 38.37], [0.32, 1.89, 36.41], [4.3, 0.0, 36.41], [2.99, 7.56, 34.45], [1.63, 1.89, 34.45], [0.32, 1.89, 32.49], [4.3, 0.0, 32.49], [2.99, 7.56, 30.53], [1.63, 1.89, 30.53], [0.34, 1.89, 28.56], [4.31, 7.56, 28.58], [2.97, 0.03, 26.67], [1.53, 1.89, 26.54], [5.26, 5.67, 43.8], [4.14, 3.78, 44.43], [3.0, 3.78, 42.36], [1.63, 5.67, 42.25], [0.3, 5.67, 40.3], [4.27, 3.78, 40.34], [2.99, 3.78, 38.37], [1.63, 5.67, 38.37], [0.32, 5.67, 36.41], [4.3, 3.78, 36.41], [2.99, 3.78, 34.45], [1.63, 5.67, 34.45], [0.32, 5.67, 32.49], [4.3, 3.78, 32.49], [3.0, 3.78, 30.53], [1.62, 5.67, 30.52], [0.35, 5.67, 28.53], [4.31, 3.78, 28.57], [2.98, 3.75, 26.65], [1.57, 5.67, 26.52]], "largest_force_eV_per_A": 0.009}, "notes_on_the_results": {"warnings": ["LaAlO₃'s bare levels, and so the dipole, are those of its partly filled plane, and may be far from a real surface's. So may the line-up, where the crystals hardly bond."]}, "run_times": ["structure search with the learned potential PET-MAD and D3 (110 atoms): 410 s on 16 vCPUs (AMD EPYC).", "r²SCAN+rVV10 potentials and edges of a bulk crystal in our DFT code, 2 runs (2 to 10 atoms): 9 to 12 s each on 16 vCPUs (AMD EPYC, Intel Xeon).", "HSE06 band edges of a bulk crystal in our DFT code, 2 runs (2 to 10 atoms): 4 to 6 s each on 16 vCPUs (AMD EPYC).", "r²SCAN+rVV10 relaxation of a slab in our DFT code, 7 runs (40 to 110 atoms): 32 to 236 s each on 16 vCPUs (AMD EPYC, Intel Xeon).", "r²SCAN+rVV10 single point of a slab in our DFT code, 7 runs (40 to 110 atoms): 23 to 88 s each on 16 vCPUs (AMD EPYC, Intel Xeon)."]}